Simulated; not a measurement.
{"material": "P2₁/c Sr₂B₂O₅(001) on P-4m2 CdZnTe₂(100) [zincblende (110)]", "family": "junctions of semiconductors and insulators", "design": {"substrate": "CdZnTe2", "film": "Sr2B2O5", "fit": 1}, "method": "One abrupt interface between two stoichiometric slabs in vacuum, at 0 K, with the film strained to the substrate. Indices are on the axes of each space group's standard setting. Each crystal was relaxed beforehand in r²SCAN+rVV10 in VASP. The learned potential PET-MAD ranked its faces and endings, and with D3 chose the arrangement, and but for magnetic metals and some other magnets set the film's thinning and inner displacements and each slab's far face, which DFT holds as they are. r²SCAN+rVV10 in our DFT code (PAW, 480 eV, dipole correction) relaxed up to 6 Å on each side of the interface, and the same atoms of each slab alone, for up to three pairs of endings. The values are those of the pair with the highest work of separation less the cost of its two cuts, which is the potential's less what the bare slabs gain in DFT. Band edges are those of the unstrained bulk crystals in HSE06, plus any spin–orbit shift from r²SCAN in VASP, lined up by the atoms' potentials in each slab's middle, and followed to the interface along any field there.", "check_against_measurements": {"summary": "The valence offsets were compared with published measurements on 103 pairs, whatever face was measured, and the conduction offsets on 40, many of them derived from measured gaps. They were 0.91 and 0.93 eV off (root mean square). Half of the valence offsets were within 0.38 eV, but 19 missed by over 1 eV, and the worst by 3.9 eV. Sorted afterwards, those with a face that is said to be made neutral by a partly filled plane, or with a warning of a field, did no better than predicting no change, and those with a gap of over 6 eV were about 1.2 eV off. The work and the dipole are unchecked. About a fifth of the library was added after this comparison: most of its magnets, ordered alloys and semimetals, every crystal of over 24 atoms, and those with Pr, Nd or a noble gas.", "properties": {"valence offset": {"bar": "missed, with a mean error in a change of 0.92 eV, against a bar of 0.35 and 1.76 for predicting no change", "least_change_taken_as_resolved": "0.95 eV"}, "conduction offset": {"bar": "missed, with a mean error in a change of 0.70 eV, against a bar of 0.35 and 1.42 for predicting no change", "least_change_taken_as_resolved": "0.95 eV"}}}, "warnings": ["Under this face, CdZnTe₂'s ordered cell has planes with unlike shares of Cd and Zn, where a random alloy's are alike. So its bare levels and the values belong to this ordering and ending, and needn't be the alloy's.", "CdZnTe₂ is a small ordered cell, which stands for a crystal whose mixed atoms are usually disordered. Its gap and band edges may differ from a random one's by a few tenths of an eV.", "Only those faces of Sr₂B₂O₅ that have small cells were tried, so it may have one of lower energy.", "Nothing tests how far the two crystals would react in time, or whether this interface could be grown. Other faces, endings or oxygen contents can give very different values."], "substrate": {"formula": "CdZnTe2", "space_group": "P-4m2", "lattice_lengths_A": [4.431, 4.431, 6.381], "face": "(100)", "cells_in_the_ending": 1, "outer_planes_before_relaxing": "CdTe, ZnTe at 2.2 Å", "on_the_relaxed_bare_face": "each element's outermost atom lies at a depth of 0.0 Å for Te, 0.7 Å for Cd and 2.3 Å for Zn", "hse06_gap_eV": 1.53, "r2scan_rvv10_gap_without_spin_orbit_coupling_eV": 1.36, "spin_orbit_coupling_included": true, "bare_ionisation_energy_eV": 5.32, "bare_electron_affinity_eV": 3.79}, "film": {"formula": "Sr2B2O5", "space_group": "P2_1/c", "lattice_lengths_A": [7.723, 5.335, 11.824], "face": "(001)", "cells_in_the_ending": 1, "outer_planes_before_relaxing": "SrO₂, SrO at 0.4 Å, B₂O at 1.0 Å, O₂ at 2.0 Å", "on_the_relaxed_bare_face": "each element's outermost atom lies at a depth of 0.0 Å for O, 0.4 Å for Sr and 0.9 Å for B", "note": "The lattice lengths are the unstrained crystal's, and the bare levels the strained film's.", "hse06_gap_eV": 6.17, "r2scan_rvv10_gap_without_spin_orbit_coupling_eV": 4.93, "spin_orbit_coupling_included": true, "bare_ionisation_energy_eV": 6.26, "bare_electron_affinity_eV": 0.09}, "fit": "2 cells of Sr₂B₂O₅(001) on 3 of CdZnTe₂(100), with [100] along [011], in 84.8 Å² and 204 atoms; the film is strained by +2.7% and +0.2% in the plane and −0.8% along its normal", "values": {"valence_offset_eV": -2.16, "conduction_offset_eV": 2.48, "work_of_separation_J_per_m2": 0.42, "shortest_distance_across_A": 2.29, "interface_dipole_eV": -1.22, "alignment": "straddling (type I), with the lower conduction edge in CdZnTe₂ and the higher valence edge in CdZnTe₂"}, "standard_errors": {"work_of_separation_J_per_m2": 0.03, "valence_offset_eV": 0.26, "conduction_offset_eV": 0.26, "interface_dipole_eV": 0.21, "shortest_distance_across_A": 0.17}, "definitions": {"valence_offset_eV": "The film's valence edge less the substrate's.", "conduction_offset_eV": "The film's conduction edge less the substrate's.", "work_of_separation_J_per_m2": "The energy to part the interface into two relaxed slabs, with the film still strained.", "shortest_distance_across_A": "The shortest distance between an atom of the substrate and one of the film.", "interface_dipole_eV": "How far joining raises the film's levels against the substrate's, from where a common vacuum level puts them.", "standard_errors": "Rough allowances for tied endings, a field in a slab, charge in r²SCAN's bands or a semimetal's gap on the k-mesh. They aren't statistical, and leave out the method's own error."}, "search": ["the learned potential PET-MAD, with D3's dispersion, relaxed 32 placings of 2 pairs of endings, and has a work of separation of 0.45 J/m² for this one", "CdZnTe₂ ends, before relaxing and in one cell of its face, in CdTe, ZnTe at 2.2 Å", "Sr₂B₂O₅ ends, before relaxing and in one cell of its face, in SrO₂, SrO at 0.4 Å, B₂O at 1.0 Å, O₂ at 2.0 Å", "CdZnTe₂'s indices are on its ordered cell's axes, and its (100) is the (110) face of its parent zincblende"], "other_endings": ["in the same DFT with CdZnTe₂ ending in ZnTe, CdTe at 2.2 Å, which ranks 0.05 J/m² behind: valence offset −1.63 eV, conduction offset +3.01 eV, dipole −0.80 eV and work of separation 0.37 J/m², with a bare ionisation energy of 5.42 eV for CdZnTe₂ and O–Zn nearest across (its joined cell's furthest atom, of Zn, moved 0.93 Å)", "another pair of endings ties with the first, in this ranking or in the potential's alone, so its values could have come first"], "bonding": "shortest distance across 2.29 Å (O–Cd, the film's atom first); contacts within 1.17 times their covalent radii and 0.7 Å of both atoms' shortest: O–Cd 2.4 per nm² at 2.29–2.31 Å, Sr–Te 4.7 per nm² at 3.34–3.65 Å, Sr–Cd 1.2 per nm² at 3.64 Å", "structure": {"cell_A": [[4.431, 6.381, 0.0], [-8.861, 6.381, 0.0], [0.0, 0.0, 57.6]], "symbols": "Zn Te Cd Te Zn Te Cd Te Zn Te Cd Te Zn Te Cd Te Zn Te Cd Te Zn Te Cd Te Zn Te Cd Te Zn Te Cd Te Zn Te Cd Te Zn Te Cd Te Zn Te Cd Te Zn Te Cd Te Zn Te Cd Te Zn Te Cd Te Zn Te Cd Te O Sr O O Sr B B O O O O B B Sr O O Sr O O Sr O O Sr B B O O O O B B Sr O O Sr O O Sr O O Sr B B O O O O B B Sr O O Sr O O Sr O O Sr B B O O O O B B Sr O O Sr O O Sr O O Sr B B O O O O B B Sr O O Sr O O Sr O O Sr B B O O O O B B Sr O O Sr O O Sr O O Sr B B O O O O B B Sr O O Sr O O Sr O O Sr B B O O O O B B Sr O O Sr O", "substrate_atoms": 60, "positions_from_the_learned_potential_A": [[-2.22, 9.16, 7.56], [-4.43, 8.03, 6.77], [-4.43, 6.47, 9.11], [-2.22, 11.1, 9.28], [-2.22, 9.57, 11.44], [-4.43, 8.11, 11.44], [-4.43, 6.38, 13.65], [-2.22, 11.03, 13.65], [-2.22, 9.57, 15.87], [-4.43, 8.11, 15.87], [-4.43, 6.38, 18.08], [-2.22, 11.03, 18.08], [-2.22, 9.57, 20.3], [-4.43, 8.11, 20.3], [-4.44, 6.46, 22.6], [-2.22, 11.08, 22.48], [-2.31, 9.72, 24.74], [-4.42, 8.1, 24.9], [-4.33, 6.27, 27.1], [-2.25, 11.04, 26.98], [-6.65, 9.16, 7.56], [-0.0, 1.64, 6.77], [0.0, 0.09, 9.11], [2.21, 4.72, 9.28], [2.22, 3.19, 11.44], [0.0, 1.73, 11.44], [0.0, 0.0, 13.65], [2.22, 4.65, 13.65], [2.22, 3.19, 15.87], [0.0, 1.73, 15.87], [0.0, 0.0, 18.08], [2.22, 4.65, 18.08], [2.22, 3.19, 20.3], [0.0, 1.73, 20.3], [-0.02, 0.03, 22.55], [2.22, 4.62, 22.52], [-6.65, 9.54, 24.75], [-0.02, 1.68, 24.82], [4.29, 6.26, 26.99], [2.13, 4.53, 26.97], [-2.22, 2.78, 7.56], [-0.0, 8.03, 6.77], [0.0, 6.47, 9.11], [-2.22, 4.72, 9.28], [-2.22, 3.19, 11.44], [-0.0, 8.11, 11.44], [0.0, 6.38, 13.65], [-2.22, 4.65, 13.65], [-2.22, 3.19, 15.87], [-0.0, 8.11, 15.87], [0.0, 6.38, 18.08], [-2.22, 4.65, 18.08], [-2.22, 3.19, 20.3], [-0.0, 8.11, 20.3], [0.02, 6.36, 22.45], [-2.24, 4.7, 22.44], [-2.19, 3.18, 24.58], [-0.05, 8.24, 24.57], [0.01, 5.96, 26.02], [-2.2, 4.54, 26.78], [2.08, 7.92, 50.83], [0.15, 2.36, 50.49], [0.12, 4.78, 50.41], [-6.37, 9.29, 50.41], [2.49, 5.46, 50.32], [-5.15, 8.93, 49.95], [-7.2, 5.59, 49.89], [-8.37, 6.31, 49.79], [-1.74, 2.57, 48.87], [-4.75, 9.74, 48.81], [1.9, 5.92, 47.97], [0.75, 6.65, 47.87], [-1.37, 3.31, 47.73], [-0.17, 0.38, 47.3], [-0.14, 2.98, 47.24], [-6.62, 7.39, 47.12], [2.24, 3.52, 46.99], [-3.99, 10.7, 46.86], [-0.82, 0.84, 44.99], [-0.99, 3.65, 44.88], [1.39, 4.53, 44.76], [-5.77, 9.25, 44.63], [1.09, 6.99, 44.56], [2.42, 3.95, 44.11], [0.1, 0.85, 44.0], [-7.74, 6.34, 43.85], [-0.08, 1.96, 43.1], [2.98, 4.45, 42.91], [1.78, 6.45, 42.16], [2.8, 5.57, 42.02], [0.48, 2.46, 41.9], [-7.05, 5.8, 41.46], [-0.19, 3.53, 41.37], [-7.34, 8.26, 41.25], [-4.97, 9.14, 41.13], [3.73, 5.57, 41.02], [-2.03, 2.1, 39.12], [0.66, 2.9, 39.02], [0.65, 5.42, 38.85], [-5.82, 9.81, 38.82], [3.07, 6.0, 38.7], [-4.63, 9.47, 38.26], [-6.74, 6.2, 38.14], [-7.88, 6.93, 38.02], [-1.22, 3.17, 37.23], [-4.34, 10.2, 37.07], [2.33, 6.45, 36.28], [1.19, 7.18, 36.16], [-0.92, 3.9, 36.04], [0.24, 0.99, 35.6], [0.27, 3.57, 35.49], [-6.2, 7.95, 35.44], [2.65, 4.1, 35.28], [-3.52, 11.27, 35.18], [-0.51, 1.32, 33.34], [-0.57, 4.21, 33.13], [1.79, 5.09, 32.94], [-5.29, 9.89, 32.92], [1.48, 7.57, 32.84], [2.88, 4.55, 32.36], [0.43, 1.31, 32.36], [-7.36, 6.84, 32.28], [0.21, 2.35, 31.42], [3.5, 5.07, 31.17], [2.25, 7.03, 30.4], [3.28, 6.16, 30.26], [0.98, 3.02, 30.39], [-6.62, 6.37, 29.96], [0.32, 4.12, 29.97], [-6.71, 8.85, 29.99], [-4.5, 9.68, 29.47], [4.25, 6.17, 29.29], [-2.35, 11.11, 50.83], [-4.28, 5.55, 50.49], [-4.32, 7.97, 50.41], [-1.94, 6.1, 50.41], [-1.94, 8.65, 50.32], [-0.72, 5.73, 49.95], [-2.77, 2.4, 49.89], [-3.94, 3.12, 49.79], [-6.17, 5.76, 48.87], [-0.32, 6.55, 48.81], [-2.53, 9.11, 47.97], [-3.69, 9.84, 47.87], [-5.8, 6.5, 47.73], [-4.6, 3.57, 47.3], [-4.57, 6.17, 47.24], [-2.19, 4.19, 47.12], [-2.19, 6.71, 46.99], [0.44, 7.51, 46.86], [-5.25, 4.03, 44.99], [-5.42, 6.84, 44.88], [-3.04, 7.72, 44.76], [-1.34, 6.06, 44.63], [-3.34, 10.18, 44.56], [-2.01, 7.14, 44.11], [-4.33, 4.04, 44.0], [-3.31, 3.15, 43.85], [-4.51, 5.15, 43.1], [-1.45, 7.64, 42.91], [-2.65, 9.64, 42.16], [-1.63, 8.76, 42.02], [-3.95, 5.65, 41.9], [-2.62, 2.61, 41.46], [-4.62, 6.72, 41.37], [-2.91, 5.07, 41.25], [-0.54, 5.95, 41.13], [-0.7, 8.76, 41.02], [-6.46, 5.29, 39.12], [-3.77, 6.09, 39.02], [-3.78, 8.61, 38.85], [-1.39, 6.62, 38.82], [-1.36, 9.19, 38.7], [-0.2, 6.28, 38.26], [-2.31, 3.01, 38.14], [-3.45, 3.74, 38.02], [-5.65, 6.36, 37.23], [0.1, 7.01, 37.07], [-2.1, 9.64, 36.28], [-3.24, 10.37, 36.16], [-5.35, 7.09, 36.04], [-4.19, 4.18, 35.6], [-4.16, 6.76, 35.49], [-1.77, 4.76, 35.44], [-1.78, 7.29, 35.28], [0.91, 8.08, 35.18], [-4.85, 4.75, 33.25], [-5.04, 7.43, 33.21], [-2.67, 8.21, 33.02], [-0.9, 6.62, 33.02], [-2.89, 10.69, 32.89], [-1.58, 7.65, 32.44], [-3.96, 4.7, 32.22], [-2.93, 3.82, 32.11], [-4.23, 5.76, 31.24], [-0.93, 8.16, 31.3], [-2.19, 10.1, 30.49], [-1.12, 9.25, 30.33], [-3.53, 6.18, 30.06], [-2.13, 3.23, 29.83], [-4.27, 7.04, 29.25], [-2.31, 5.73, 29.81], [-0.04, 6.47, 29.59], [-0.15, 9.2, 29.4]], "relaxed_positions_A": [[-2.22, 9.16, 7.56], [-4.43, 8.03, 6.77], [-4.43, 6.47, 9.11], [-2.22, 11.1, 9.28], [-2.22, 9.57, 11.44], [-4.43, 8.11, 11.44], [-4.43, 6.38, 13.65], [-2.22, 11.03, 13.65], [-2.22, 9.57, 15.87], [-4.43, 8.11, 15.87], [-4.43, 6.38, 18.08], [-2.22, 11.03, 18.08], [-2.22, 9.57, 20.3], [-4.43, 8.11, 20.3], [-4.45, 6.46, 22.6], [-2.23, 11.08, 22.47], [-2.33, 9.72, 24.72], [-4.43, 8.1, 24.9], [-4.33, 6.27, 27.1], [-2.24, 11.02, 26.98], [-6.65, 9.16, 7.56], [-0.0, 1.64, 6.77], [0.0, 0.09, 9.11], [2.21, 4.72, 9.28], [2.22, 3.19, 11.44], [0.0, 1.73, 11.44], [0.0, 0.0, 13.65], [2.22, 4.65, 13.65], [2.22, 3.19, 15.87], [0.0, 1.73, 15.87], [0.0, 0.0, 18.08], [2.22, 4.65, 18.08], [2.22, 3.19, 20.3], [0.0, 1.73, 20.3], [-0.03, 0.02, 22.55], [2.21, 4.63, 22.52], [-6.65, 9.55, 24.75], [-0.02, 1.68, 24.82], [4.29, 6.22, 26.97], [2.1, 4.51, 26.98], [-2.22, 2.78, 7.56], [-0.0, 8.03, 6.77], [0.0, 6.47, 9.11], [-2.22, 4.72, 9.28], [-2.22, 3.19, 11.44], [0.0, 8.11, 11.44], [0.0, 6.38, 13.65], [-2.22, 4.65, 13.65], [-2.22, 3.19, 15.87], [0.0, 8.11, 15.87], [0.0, 6.38, 18.08], [-2.22, 4.65, 18.08], [-2.22, 3.19, 20.3], [0.0, 8.11, 20.3], [0.01, 6.37, 22.47], [-2.23, 4.7, 22.43], [-2.18, 3.18, 24.57], [-0.05, 8.25, 24.59], [0.0, 5.94, 25.99], [-2.2, 4.54, 26.77], [2.09, 7.92, 50.84], [0.17, 2.37, 50.5], [0.13, 4.79, 50.42], [-6.35, 9.3, 50.42], [2.5, 5.46, 50.33], [-5.13, 8.93, 49.96], [-7.19, 5.6, 49.9], [-8.35, 6.31, 49.8], [-1.73, 2.57, 48.88], [-4.74, 9.74, 48.82], [1.91, 5.92, 47.98], [0.76, 6.65, 47.87], [-1.36, 3.31, 47.74], [-0.15, 0.38, 47.3], [-0.13, 2.98, 47.24], [-6.61, 7.39, 47.13], [2.25, 3.52, 47.0], [-3.97, 10.7, 46.86], [-0.81, 0.84, 45.0], [-0.98, 3.65, 44.88], [1.4, 4.53, 44.77], [-5.76, 9.26, 44.64], [1.11, 6.99, 44.56], [2.43, 3.95, 44.12], [0.12, 0.85, 44.0], [-7.72, 6.34, 43.86], [-0.07, 1.96, 43.11], [2.99, 4.45, 42.92], [1.79, 6.45, 42.17], [2.81, 5.57, 42.02], [0.5, 2.47, 41.91], [-7.03, 5.8, 41.46], [-0.17, 3.53, 41.38], [-7.33, 8.26, 41.26], [-4.95, 9.14, 41.14], [3.74, 5.57, 41.03], [-2.02, 2.1, 39.13], [0.67, 2.9, 39.03], [0.67, 5.42, 38.86], [-5.8, 9.81, 38.83], [3.08, 6.01, 38.7], [-4.61, 9.48, 38.26], [-6.73, 6.2, 38.15], [-7.87, 6.94, 38.02], [-1.2, 3.17, 37.24], [-4.32, 10.2, 37.08], [2.35, 6.45, 36.29], [1.21, 7.18, 36.16], [-0.91, 3.9, 36.05], [0.26, 0.99, 35.61], [0.29, 3.57, 35.49], [-6.19, 7.96, 35.45], [2.67, 4.1, 35.29], [-3.51, 11.28, 35.19], [-0.51, 1.32, 33.35], [-0.56, 4.22, 33.14], [1.8, 5.09, 32.96], [-5.29, 9.88, 32.92], [1.49, 7.57, 32.85], [2.89, 4.55, 32.36], [0.44, 1.31, 32.38], [-7.35, 6.84, 32.29], [0.21, 2.35, 31.43], [3.5, 5.07, 31.18], [2.25, 7.03, 30.39], [3.28, 6.16, 30.26], [0.98, 3.02, 30.41], [-6.63, 6.37, 29.97], [0.32, 4.14, 30.0], [-6.71, 8.85, 30.0], [-4.5, 9.67, 29.5], [4.25, 6.15, 29.28], [-2.34, 11.11, 50.84], [-4.27, 5.56, 50.5], [-4.3, 7.98, 50.42], [-1.92, 6.11, 50.42], [-1.93, 8.65, 50.33], [-0.7, 5.74, 49.96], [-2.76, 2.4, 49.9], [-3.92, 3.12, 49.8], [-6.16, 5.76, 48.88], [-0.31, 6.55, 48.82], [-2.52, 9.11, 47.98], [-3.67, 9.84, 47.87], [-5.79, 6.5, 47.74], [-4.58, 3.57, 47.3], [-4.56, 6.17, 47.24], [-2.18, 4.2, 47.13], [-2.18, 6.72, 47.0], [0.46, 7.51, 46.86], [-5.24, 4.04, 45.0], [-5.41, 6.84, 44.88], [-3.03, 7.72, 44.77], [-1.33, 6.07, 44.64], [-3.32, 10.18, 44.56], [-2.0, 7.14, 44.12], [-4.31, 4.04, 44.0], [-3.29, 3.15, 43.86], [-4.5, 5.15, 43.11], [-1.44, 7.64, 42.92], [-2.64, 9.64, 42.17], [-1.62, 8.76, 42.02], [-3.93, 5.66, 41.91], [-2.6, 2.61, 41.46], [-4.6, 6.72, 41.38], [-2.9, 5.07, 41.26], [-0.52, 5.95, 41.14], [-0.69, 8.76, 41.03], [-6.45, 5.29, 39.13], [-3.76, 6.09, 39.03], [-3.76, 8.61, 38.86], [-1.37, 6.62, 38.83], [-1.35, 9.2, 38.7], [-0.18, 6.29, 38.26], [-2.3, 3.01, 38.15], [-3.44, 3.75, 38.02], [-5.63, 6.36, 37.24], [0.11, 7.01, 37.08], [-2.08, 9.64, 36.29], [-3.22, 10.37, 36.16], [-5.34, 7.09, 36.05], [-4.18, 4.18, 35.61], [-4.14, 6.76, 35.49], [-1.76, 4.77, 35.45], [-1.76, 7.29, 35.29], [0.92, 8.08, 35.19], [-4.85, 4.75, 33.26], [-5.03, 7.43, 33.21], [-2.66, 8.22, 33.03], [-0.89, 6.62, 33.02], [-2.88, 10.7, 32.89], [-1.57, 7.65, 32.45], [-3.95, 4.71, 32.24], [-2.92, 3.83, 32.12], [-4.24, 5.76, 31.26], [-0.94, 8.17, 31.3], [-2.19, 10.1, 30.49], [-1.12, 9.26, 30.34], [-3.53, 6.18, 30.08], [-2.12, 3.23, 29.85], [-4.28, 7.04, 29.26], [-2.31, 5.73, 29.82], [-0.05, 6.48, 29.58], [-0.14, 9.22, 29.42]], "largest_force_eV_per_A": 0.025}, "run_times": ["structure search with the learned potential PET-MAD and D3 (204 atoms): 753 s on 16 vCPUs (Intel Xeon).", "r²SCAN+rVV10 potentials and edges of a bulk crystal in our DFT code, 2 runs (4 to 36 atoms): 5 to 8 s each on 16 vCPUs (AMD EPYC).", "HSE06 band edges of a bulk crystal in our DFT code (4 atoms): 8 s on 16 vCPUs (AMD EPYC).", "HSE06 band edges of a bulk crystal in our DFT code (36 atoms): 28 s on 60 vCPUs (AMD EPYC).", "r²SCAN+rVV10 relaxation of a slab in our DFT code, 5 runs (60 to 204 atoms): 49 to 746 s each on 16 vCPUs (AMD EPYC, Intel Xeon).", "r²SCAN+rVV10 single point of a slab in our DFT code, 5 runs (60 to 204 atoms): 42 to 471 s each on 16 vCPUs (AMD EPYC, Intel Xeon)."]}